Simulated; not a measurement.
{"material": "P6₃/mmc AuSn(10-11) on Pnma SnSe(100)", "family": "metals on semiconductors and insulators", "design": {"substrate": "SnSe", "film": "AuSn", "fit": 1}, "method": "One abrupt interface between two stoichiometric slabs in vacuum, at 0 K, with the film strained to the substrate. Indices are on the axes of each space group's standard setting. Each crystal was relaxed beforehand in r²SCAN+rVV10 in VASP. The learned potential PET-MAD ranked its faces and endings, and with D3 chose the arrangement, and but for magnetic metals and some other magnets set the film's thinning and inner displacements and each slab's far face, which DFT holds as they are. r²SCAN+rVV10 in our DFT code (PAW, 480 eV, dipole correction) relaxed up to 6 Å on each side of the interface, and the same atoms of each slab alone, for up to three pairs of endings. The values are those of the pair with the highest work of separation less the cost of its two cuts, which is the potential's less what the bare slabs gain in DFT. That pair's bare film is then compared, by its shape, with a table, made once beforehand, of the substrates that this library's calculations relaxed for the same cut of its face. Here the most like of them lies clearly above the lowest in a cell that tiles this one, of those with no more paired anions. So the film is also started from that lowest slab, strained to fit, and relaxed and run in the same way as the search's. It ends 0.18 J/m² lower, so the work of separation, the film's bare levels and the dipole are that film's. Band edges are those of the unstrained bulk crystals in HSE06, plus any spin–orbit shift, lined up by the atoms' potentials in each slab's middle, and followed to the interface along any field there. The spin–orbit shifts of SnSe are from r²SCAN in VASP.", "check_against_measurements": {"summary": "The barriers were compared with published measurements on 249 pairs, whatever face was measured and with a pair's two barriers related by its measured gap, and were 0.45 eV off for electrons and 0.53 for holes (root mean square), with the largest misses on wide gaps. Their differences between two substrates under one metal beat predicting none, though for electrons only narrowly without the gaps of over 5 eV, but those between two metals on one substrate didn't: they were 0.44 eV off against 0.38, though 70% of those measured at 0.2 eV or more had the right sign. The works were compared with those of 62 pairs, mostly from liquid drops on ceramics or glass and then raised by 28% (the median by which the solid metals' calculated surface energies exceed their liquids' measured surface tensions), and were 0.76 J/m² too high on average, most of all on nitrides, SiC and diamond, and their differences were worse than predicting none (1.04 against 0.54 J/m²). The dipole is unchecked. Where two metals' barriers were calculated to differ by 0.65 eV or more, the measured difference was typically a third of that, so a ranking of metals is the calculation's, and may not hold in real contacts. The 25 electron barriers that were calculated at 0.6 eV or less, with 1.5 eV or more for holes, were 0.5 eV too low on average. About a fifth of the library was added after this comparison: most of its magnets, ordered alloys and semimetals, every crystal of over 24 atoms, and those with Pr, Nd or a noble gas. Eleven electron barriers with those metals, seven of them Cr's, were then 0.77 eV off, or 0.43 without Cr on BN, which was 2.2 eV too low. Three more were stopped unfinished.", "properties": {"electron barrier": {"bar": "missed, with an error in a change of substrate of 0.63 eV, against a bar of 0.40 and 1.31 for predicting no change", "least_change_taken_as_resolved": "0.65 eV"}, "hole barrier": {"bar": "missed, with an error in a change of substrate of 0.80 eV, against a bar of 0.40 and 1.71 for predicting no change", "least_change_taken_as_resolved": "0.8 eV"}}, "failed": {"a barrier's change between two metals on one substrate": "an error of 0.44 eV, against a bar of 0.40 and 0.38 for predicting no change", "work of separation": "an error in a change of 1.04 J/m², against a bar of 0.45 and 0.54 for predicting no change"}}, "known_limit": "Against measurements of liquid metals on crystals with a gap, this method's works of separation did worse than predicting no change. They are those of ideal, clean faces, and can be many times the measured ones, above all on diamond, SiC and nitrides.", "warnings": ["Nothing tests how far the two crystals would react in time, or whether this interface could be grown. Other faces, endings or oxygen contents can give very different values."], "caution": "Some of these results are doubtful; see the notes after them.", "substrate": {"formula": "SnSe", "space_group": "Pnma", "lattice_lengths_A": [11.486, 4.112, 4.608], "face": "(100)", "cells_in_the_ending": 1, "outer_planes_before_relaxing": "Sn, Se at 0.3 Å, Se at 2.7 Å", "on_the_relaxed_bare_face": "each element's outermost atom lies at a depth of 0.0 Å for Sn and 0.3 Å for Se", "hse06_gap_eV": 0.98, "r2scan_rvv10_gap_without_spin_orbit_coupling_eV": 0.84, "spin_orbit_coupling_included": true, "bare_ionisation_energy_eV": 4.72, "bare_electron_affinity_eV": 3.75}, "film": {"formula": "AuSn", "space_group": "P6_3/mmc", "lattice_lengths_A": [4.334, 4.334, 5.586], "face": "(10-11)", "cells_in_the_ending": 1, "outer_planes_before_relaxing": "Au, AuSn at 1.4 Å, Sn at 1.8 Å", "on_the_relaxed_bare_face": "each element's outermost atom lies at a depth of 0.0 Å for Sn and 1.2 Å for Au", "note": "The lattice lengths are the unstrained crystal's, and the bare levels the strained film's.", "bare_work_function_eV": 4.34}, "fit": "4 cells of AuSn(10-11) on 6 of SnSe(100), with [01-1-1] along [021], in 113.7 Å² and 160 atoms; the film is strained by +0.8% and −3.3% in the plane and +1.9% along its normal", "values": {"electron_barrier_eV": 0.36, "hole_barrier_eV": 0.61, "work_of_separation_J_per_m2": 0.57, "shortest_distance_across_A": 2.61, "interface_dipole_eV": 0.23}, "standard_errors": {}, "definitions": {"electron_barrier_eV": "The substrate's conduction edge less the Fermi level.", "hole_barrier_eV": "The Fermi level less the substrate's valence edge.", "work_of_separation_J_per_m2": "The energy to part the interface into two relaxed slabs, with the film still strained.", "shortest_distance_across_A": "The shortest distance between an atom of the substrate and one of the film.", "interface_dipole_eV": "How far joining raises the film's levels against the substrate's, from where a common vacuum level puts them."}, "search": ["the learned potential PET-MAD, with D3's dispersion, relaxed 32 placings of 2 pairs of endings, and has a work of separation of 0.80 J/m² for this one, against its own bare slabs", "SnSe ends, before relaxing and in one cell of its face, in Sn, Se at 0.3 Å, Se at 2.7 Å", "AuSn ends, before relaxing and in one cell of its face, in Au, AuSn at 1.4 Å, Sn at 1.8 Å"], "other_endings": ["with AuSn ending in AuSn, Sn at 0.5 Å, Au at 1.8 Å, the search's own cells rank 0.16 J/m² behind in the same DFT, and that pair was taken no further"], "bonding": "shortest distance across 2.61 Å (Au–Se, the film's atom first); contacts within 1.17 times their covalent radii and 0.7 Å of both atoms' shortest: Au–Se 2.6 per nm² at 2.61–2.78 Å, Au–Sn 4.4 per nm² at 2.71–2.95 Å", "structure": {"cell_A": [[8.224, 4.608, 0.0], [-8.224, 9.216, 0.0], [0.0, 0.0, 48.0]], "symbols": "Sn Se Se Sn Sn Se Se Sn Sn Se Se Sn Sn Se Se Sn Sn Se Se Sn Sn Se Se Sn Sn Se Se Sn Sn Se Se Sn Sn Se Se Sn Sn Se Se Sn Sn Se Se Sn Sn Se Se Sn Sn Se Se Sn Sn Se Se Sn Sn Se Se Sn Sn Se Se Sn Sn Se Se Sn Sn Se Se Sn Sn Se Se Sn Sn Se Se Sn Sn Se Se Sn Sn Se Se Sn Sn Se Se Sn Sn Se Se Sn Sn Au Sn Au Sn Au Sn Au Sn Au Sn Au Sn Au Sn Au Sn Au Sn Au Sn Au Sn Au Sn Au Sn Au Sn Au Sn Au Sn Au Sn Au Sn Au Sn Au Sn Au Sn Au Sn Au Sn Au Sn Au Sn Au Sn Au Sn Au Sn Au Sn Au Sn Au Sn Au", "substrate_atoms": 96, "positions_from_the_learned_potential_A": [[-1.04, 8.73, 7.25], [-3.1, 6.88, 7.55], [-1.05, 9.18, 9.95], [-3.1, 6.42, 10.25], [-1.03, 7.48, 13.01], [-3.08, 4.7, 13.35], [-1.03, 7.0, 15.74], [-3.08, 5.17, 16.07], [-1.03, 8.65, 18.75], [-3.08, 6.82, 19.09], [-1.03, 9.13, 21.48], [-3.08, 6.35, 21.81], [-1.02, 7.54, 24.39], [-3.0, 4.67, 24.78], [-1.02, 7.13, 27.16], [-3.14, 5.14, 27.43], [7.18, 4.13, 7.25], [-3.1, 11.49, 7.55], [7.18, 4.58, 9.95], [-3.1, 11.03, 10.25], [-1.03, 12.08, 13.01], [-3.08, 9.3, 13.35], [-1.03, 11.61, 15.74], [-3.08, 9.78, 16.07], [7.2, 4.04, 18.75], [-3.08, 11.43, 19.09], [7.2, 4.52, 21.48], [-3.08, 10.96, 21.81], [-1.04, 12.12, 24.46], [-3.1, 9.28, 24.83], [-1.05, 11.36, 27.17], [-3.09, 9.55, 27.69], [3.07, 4.13, 7.25], [1.01, 2.27, 7.55], [3.07, 4.58, 9.95], [1.01, 1.81, 10.25], [3.08, 2.87, 13.01], [-7.2, 9.3, 13.35], [3.08, 2.39, 15.74], [-7.2, 9.78, 16.07], [3.08, 4.04, 18.75], [1.03, 2.22, 19.09], [3.08, 4.52, 21.48], [1.03, 1.74, 21.81], [3.13, 2.82, 24.62], [-7.2, 9.28, 24.92], [3.1, 2.29, 27.36], [-7.22, 9.74, 27.76], [3.07, 8.73, 7.25], [1.01, 6.88, 7.55], [3.07, 9.18, 9.95], [1.01, 6.42, 10.25], [3.08, 7.48, 13.01], [1.03, 4.7, 13.35], [3.08, 7.0, 15.74], [1.03, 5.17, 16.07], [3.08, 8.65, 18.75], [1.03, 6.82, 19.09], [3.08, 9.13, 21.48], [1.03, 6.35, 21.81], [3.12, 7.48, 24.48], [1.07, 4.67, 24.87], [3.11, 7.2, 27.27], [1.05, 5.35, 27.49], [-5.16, 8.73, 7.25], [1.01, 11.49, 7.55], [-5.16, 9.18, 9.95], [1.01, 11.03, 10.25], [-5.14, 7.48, 13.01], [1.03, 9.3, 13.35], [-5.14, 7.0, 15.74], [1.03, 9.78, 16.07], [-5.14, 8.65, 18.75], [1.03, 11.43, 19.09], [-5.14, 9.13, 21.48], [1.03, 10.96, 21.81], [-5.16, 7.51, 24.43], [1.07, 9.33, 24.74], [-5.13, 6.94, 27.24], [0.99, 9.45, 27.51], [-1.04, 4.13, 7.25], [5.12, 6.88, 7.55], [-1.05, 4.58, 9.95], [5.12, 6.42, 10.25], [-1.03, 2.87, 13.01], [5.14, 4.7, 13.35], [-1.03, 2.39, 15.74], [5.14, 5.17, 16.07], [-1.03, 4.04, 18.75], [5.14, 6.82, 19.09], [-1.03, 4.52, 21.48], [5.14, 6.35, 21.81], [-0.96, 2.77, 24.63], [5.15, 4.69, 24.97], [-0.99, 2.42, 27.37], [5.16, 5.22, 27.72], [-0.05, 3.01, 40.75], [5.64, 6.35, 40.4], [7.24, 4.18, 40.31], [-1.94, 4.21, 38.96], [5.41, 6.53, 37.59], [6.96, 4.19, 37.38], [4.38, 2.99, 37.14], [-0.6, 1.82, 35.78], [6.77, 4.04, 34.51], [0.07, 4.03, 34.19], [-2.5, 2.86, 33.99], [4.85, 5.12, 32.72], [-0.02, 3.88, 31.36], [5.53, 7.32, 31.13], [7.16, 5.13, 30.95], [-1.96, 5.03, 29.86], [-4.16, 11.07, 40.75], [-6.7, 9.81, 40.4], [-5.1, 7.64, 40.31], [2.17, 3.06, 38.96], [1.3, 0.77, 37.59], [-5.38, 7.65, 37.38], [0.27, 11.05, 37.14], [-4.71, 9.89, 35.78], [-5.55, 7.53, 34.46], [4.19, 2.82, 34.12], [1.62, 1.71, 33.95], [-7.45, 8.61, 32.7], [4.12, 2.8, 31.23], [1.52, 1.61, 30.99], [-5.19, 8.54, 30.88], [2.2, 3.93, 29.54], [-0.05, 9.92, 40.75], [-2.59, 8.66, 40.4], [-0.99, 6.48, 40.31], [-1.94, 11.12, 38.96], [-2.81, 8.83, 37.59], [-1.27, 6.5, 37.38], [-3.84, 5.29, 37.14], [-0.6, 8.74, 35.78], [-1.43, 6.39, 34.46], [0.08, 10.91, 34.14], [-2.48, 9.75, 33.86], [-3.29, 7.45, 32.6], [-0.16, 10.88, 31.28], [-2.66, 9.71, 30.6], [-1.12, 7.41, 30.75], [-1.89, 12.31, 29.47], [4.06, 8.77, 40.75], [1.52, 7.5, 40.4], [3.12, 5.33, 40.31], [2.17, 9.97, 38.96], [1.3, 7.68, 37.59], [2.84, 5.35, 37.38], [0.27, 4.14, 37.14], [3.52, 7.58, 35.78], [2.66, 5.19, 34.51], [-4.02, 5.21, 34.24], [1.63, 8.61, 33.94], [0.8, 6.28, 32.65], [-4.25, 5.02, 31.44], [1.41, 8.5, 30.98], [3.0, 6.2, 30.81], [2.14, 10.89, 29.73]], "relaxed_positions_A": [[-1.04, 8.73, 7.25], [-3.1, 6.88, 7.55], [-1.05, 9.18, 9.95], [-3.1, 6.42, 10.25], [-1.03, 7.48, 13.01], [-3.08, 4.7, 13.35], [-1.03, 7.0, 15.74], [-3.08, 5.17, 16.07], [-1.03, 8.65, 18.75], [-3.08, 6.82, 19.09], [-1.03, 9.13, 21.48], [-3.08, 6.35, 21.81], [-1.04, 7.55, 24.34], [-3.01, 4.64, 24.76], [-1.04, 7.12, 27.09], [-3.11, 5.16, 27.43], [7.18, 4.13, 7.25], [-3.1, 11.49, 7.55], [7.18, 4.58, 9.95], [-3.1, 11.03, 10.25], [-1.03, 12.08, 13.01], [-3.08, 9.3, 13.35], [-1.03, 11.61, 15.74], [-3.08, 9.78, 16.07], [7.2, 4.04, 18.75], [-3.08, 11.43, 19.09], [7.2, 4.52, 21.48], [-3.08, 10.96, 21.81], [-1.08, 12.11, 24.47], [-3.13, 9.27, 24.79], [-1.03, 11.31, 27.16], [-3.07, 9.51, 27.7], [3.07, 4.13, 7.25], [1.01, 2.27, 7.55], [3.07, 4.58, 9.95], [1.01, 1.81, 10.25], [3.08, 2.87, 13.01], [-7.2, 9.3, 13.35], [3.08, 2.39, 15.74], [-7.2, 9.78, 16.07], [3.08, 4.04, 18.75], [1.03, 2.22, 19.09], [3.08, 4.52, 21.48], [1.03, 1.74, 21.81], [3.13, 2.79, 24.64], [-7.22, 9.25, 24.93], [3.09, 2.22, 27.36], [-7.24, 9.68, 27.76], [3.07, 8.73, 7.25], [1.01, 6.88, 7.55], [3.07, 9.18, 9.95], [1.01, 6.42, 10.25], [3.08, 7.48, 13.01], [1.03, 4.7, 13.35], [3.08, 7.0, 15.74], [1.03, 5.17, 16.07], [3.08, 8.65, 18.75], [1.03, 6.82, 19.09], [3.08, 9.13, 21.48], [1.03, 6.35, 21.81], [3.09, 7.49, 24.46], [1.06, 4.62, 24.9], [3.06, 7.2, 27.22], [1.01, 5.34, 27.49], [-5.16, 8.73, 7.25], [1.01, 11.49, 7.55], [-5.16, 9.18, 9.95], [1.01, 11.03, 10.25], [-5.14, 7.48, 13.01], [1.03, 9.3, 13.35], [-5.14, 7.0, 15.74], [1.03, 9.78, 16.07], [-5.14, 8.65, 18.75], [1.03, 11.43, 19.09], [-5.14, 9.13, 21.48], [1.03, 10.96, 21.81], [-5.17, 7.5, 24.42], [1.04, 9.33, 24.7], [-5.14, 6.91, 27.24], [1.03, 9.42, 27.5], [-1.04, 4.13, 7.25], [5.12, 6.88, 7.55], [-1.05, 4.58, 9.95], [5.12, 6.42, 10.25], [-1.03, 2.87, 13.01], [5.14, 4.7, 13.35], [-1.03, 2.39, 15.74], [5.14, 5.17, 16.07], [-1.03, 4.04, 18.75], [5.14, 6.82, 19.09], [-1.03, 4.52, 21.48], [5.14, 6.35, 21.81], [-0.99, 2.72, 24.63], [5.13, 4.66, 25.06], [-0.99, 2.37, 27.36], [5.12, 5.23, 27.84], [-0.1, 3.05, 40.74], [5.59, 6.39, 40.39], [7.19, 4.22, 40.3], [-1.99, 4.25, 38.95], [5.37, 6.57, 37.58], [6.91, 4.23, 37.37], [4.33, 3.03, 37.13], [-0.64, 1.86, 35.76], [6.78, 4.05, 34.5], [0.05, 4.04, 34.13], [-2.53, 2.89, 33.97], [4.88, 5.13, 32.71], [0.04, 3.93, 31.24], [5.59, 7.31, 31.12], [7.19, 5.13, 30.9], [-2.02, 5.07, 29.9], [-4.21, 11.11, 40.74], [-6.75, 9.85, 40.39], [-5.15, 7.68, 40.3], [2.13, 3.1, 38.95], [1.25, 0.81, 37.58], [-5.43, 7.69, 37.37], [0.22, 11.09, 37.13], [-4.76, 9.93, 35.76], [-5.52, 7.57, 34.43], [4.2, 2.84, 34.12], [1.6, 1.75, 33.93], [-7.47, 8.63, 32.71], [4.16, 2.84, 31.21], [1.56, 1.64, 30.99], [-5.21, 8.54, 30.87], [2.3, 3.91, 29.42], [-0.1, 9.96, 40.74], [-2.64, 8.7, 40.39], [-1.04, 6.52, 40.3], [-1.99, 11.16, 38.95], [-2.86, 8.87, 37.58], [-1.32, 6.54, 37.37], [-3.89, 5.33, 37.13], [-0.64, 8.78, 35.76], [-1.39, 6.42, 34.39], [0.11, 10.92, 34.16], [-2.51, 9.77, 33.85], [-3.27, 7.47, 32.55], [-0.15, 10.9, 31.29], [-2.66, 9.72, 30.62], [-1.08, 7.44, 30.67], [-1.88, 12.3, 29.42], [4.01, 8.81, 40.74], [1.48, 7.54, 40.39], [3.08, 5.37, 40.3], [2.13, 10.01, 38.95], [1.25, 7.72, 37.58], [2.8, 5.39, 37.37], [0.22, 4.18, 37.13], [3.47, 7.62, 35.76], [2.67, 5.2, 34.47], [-4.01, 5.24, 34.25], [1.61, 8.63, 33.91], [0.85, 6.26, 32.59], [-4.27, 5.01, 31.44], [1.43, 8.5, 31.02], [3.05, 6.19, 30.73], [2.09, 10.9, 29.75]], "largest_force_eV_per_A": 0.041}, "notes_on_the_results": {"warnings": ["Alone, the slab of AuSn has rearranged, moving an atom of Sn by 2.7 Å. Its bare levels are that slab's, and the work is measured against it.", "The joined cell is the search's own, and wasn't started again from the lower bare film, so it may not be the lowest. A lower one would have a higher work, and could have another line-up and dipole.", "The comparison with measurements had each search's own bare slabs and joined cell, so it doesn't test a work that is found this way."]}, "run_times": ["structure search with the learned potential PET-MAD and D3 (160 atoms): 196 s on 16 vCPUs (Intel Xeon).", "r²SCAN+rVV10 potentials and edges of a bulk crystal in our DFT code (8 atoms): 18 s on 16 vCPUs (AMD EPYC).", "HSE06 band edges of a bulk crystal in our DFT code (8 atoms): 15 s on 16 vCPUs (AMD EPYC).", "r²SCAN+rVV10 relaxation of a slab in our DFT code, 5 runs (64 to 160 atoms): 85 to 741 s each on 16 vCPUs (AMD EPYC).", "r²SCAN+rVV10 single point of a slab in our DFT code, 2 runs (160 atoms): 311 to 376 s each on 60 vCPUs (AMD EPYC).", "r²SCAN+rVV10 single point of a slab in our DFT code, 3 runs (64 to 96 atoms): 104 to 112 s each on 16 vCPUs (AMD EPYC).", "r²SCAN+rVV10 relaxation of the film that starts from the table's slab in our DFT code (64 atoms): 187 s on 16 vCPUs (Intel Xeon).", "r²SCAN+rVV10 single point of the film that starts from the table's slab in our DFT code (64 atoms): 125 s on 16 vCPUs (Intel Xeon).", "HSE06 band edges of SnSe, at listed points and over the zone, in our DFT code (8 atoms): 16 s on 16 vCPUs (AMD EPYC)."]}